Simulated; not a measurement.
{"formula": "Fr4TeSe", "space_group": "P4/mmm", "property": "orbital make-up of the electronic states", "method": {"name": "r²SCAN+rVV10, with Löwdin's projections of the states", "program": "our DFT code", "known_error": "In our tests on 61 crystals, our DFT code and VASP agreed within 0.05 eV on a centre and 1 point on a share nine times in ten, but another choice of orbitals often changes a share by 10 to 60% of itself, and typically moves a centre by 0.1 eV, or by 0.3 for an early metal's d and 0.7 for a metal's p."}, "notes": ["Our DFT code projects the states on free atoms' orbitals, made orthogonal by Löwdin's method, and our own script averages over energy, so counts and shares are approximate.", "A shell's centre is the mean energy of the middle 80% of its filled states, over all its element's atoms, and its marks are the means around their 10% and 90% points. Its count includes its share of the bonds, so a formally empty shell has one too.", "Energies are from the valence-band top, and states are counted down to −17 eV. A shell may have gaps between its marks, so its centre is a mean and needn't be a level. Weight in a distant band can pull a mark far out, and the centre too.", "The shares of the highest filled and the lowest empty state are means over any states that are degenerate with them. Those within 0.3 eV can differ, since a flatter band nearby can outweigh that state.", "These states are calculated without spin–orbit coupling, which would split Se 4p and Te 5p.", "The remaining notes are on the crystal's structure and ground state.", "Nearly all the compounds of Fr from which the hull is built are copies of like elements' compounds, so a missing competing phase is likelier than usual.", "The gap in r²SCAN+rVV10 is typically 20 to 30% too narrow, by our tests."], "caution": "Some of these results are doubtful; see the notes after them.", "values": {"filled_shells": {"Te 5s": {"electrons_per_atom": 1.9, "centre_eV": -9.08, "lower_mark_eV": -9.4, "upper_mark_eV": -7.4}, "Te 5p": {"electrons_per_atom": 5.3, "centre_eV": -0.42, "lower_mark_eV": -0.9, "upper_mark_eV": -0.2}, "Se 4p": {"electrons_per_atom": 5.4, "centre_eV": -0.36, "lower_mark_eV": -0.7, "upper_mark_eV": -0.1}}, "shares_within_0.3_eV_of_the_valence_band_top_percent": {"Se 4p": 53, "Te 5p": 38, "the rest": 8}, "shares_within_0.3_eV_of_the_conduction_band_bottom_percent": {"Te 5s": 7, "Te 5p": 3, "Se 4p": 2, "the rest": 88}, "shares_of_the_highest_filled_state_percent": {"Se 4p": 94, "the rest": 6}, "shares_of_the_lowest_empty_state_percent": {"Te 5s": 8, "the rest": 92}}, "structure": {"cell": {"a": 6.161, "c": 8.822}, "sites": [["Fr", "4i", 0, 0.5, 0.2629], ["Te", "1a", 0, 0, 0], ["Se", "1d", 0.5, 0.5, 0.5]], "relaxed_in": "r²SCAN+rVV10", "starting_structure": "a guess, made by putting other elements into another crystal's structure, with its cell estimated from like compounds, by learned potentials and a fit to DFT's volumes"}, "ground_state": {"method": "r²SCAN+rVV10", "program": "our DFT code", "energy_above_hull_meV_per_atom": 28, "magnetic_order": "none"}, "notes_on_the_results": {"notes": ["The rest of the states lies in shells that aren't named, such as most elements' outer s, or in no orbital, as between the atoms. At the conduction-band bottom it is so large that the named shells are a poor description. Most metals' empty p shells aren't projected on, so their neighbours' counts and shares take in part of that weight."]}, "run_times": {"this_property": ["Our DFT code, r²SCAN+rVV10 single point with density of states (6 atoms, 48 k-points, 567-point k-mesh for the density of states): 26 s on 16 vCPUs (Intel Xeon)."]}}